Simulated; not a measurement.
{"subject": "Segregation of In to the Σ17 (410)[001] symmetric tilt boundary of Cu (fcc)", "series": ["Guests at the Σ17 (410)[001] symmetric tilt boundary of Cu (fcc), in which the guest changes", "In at the grain boundaries of Cu (fcc), in which the boundary changes", "In at the Σ17 (410)[001] symmetric tilt boundary of fcc metals, in which the host changes"], "method": "Plane-wave PAW r²SCAN, at a cutoff of 450 eV, with no spin–orbit coupling, zero-point energy or entropy. The periodic cell has 162 sites and one guest for every 0.79 nm² of the boundary, 9.1 Å from its images. Its size is fixed, and its second boundary, whose atoms are held, is 12.0 Å away. The learned potential PET-MAD proposed forms at the boundary from 24 starts. r²SCAN relaxed 7 of those forms, mostly the likeliest to be lowest. The perfect crystal, in a cell of 108 sites, was searched likewise. The starts had the guest both on sites and in holes, and an atom that it replaces goes to the perfect crystal. A guest beside a vacancy wasn't tried, and a large one may lie lower there. Relaxations ran to 0.015 eV/Å, looser than the program's default, on 4 k-points with a Gaussian smearing of 0.25 eV. Each energy is a single point on 32 k-points, at a smearing of 0.15 eV, with a search for lower electronic states, extrapolated to no smearing. In those the program solves a few k-points and interpolates to the rest, which isn't its default, and the search's trials take a coarser mesh. The other cells' meshes are about as dense. The other methods are such single points on r²SCAN's lowest structures, scaled to their own volume of Cu: PBEsol (360 eV, lengths × 0.9964) and RPBE (360 eV, lengths × 1.0269). Neighbours are an element's atoms up to 1.25 times as far as its nearest. A segregation energy is a form's energy less that of the guest's lowest form in the perfect crystal, so a negative one means that the boundary binds it. Whether the guest would dissolve or precipitate isn't tested.", "known_errors": "In our tests on 14 cases in metals, twice the area moved the lowest segregation energy by 0.04 eV on average (6% of the mean size, and at most 0.20 eV), and the change in the work of separation by 0.05 eV on average (5% of the mean size, and at most 0.39 eV). Harder searches on other potentials found a form over 0.05 eV lower, in the bulk or at the boundary, in none of 40 random cases, and on the faces in 1 of 40.", "lab_check": "This sort missed its lab check, of segregation energies in metals. Differences between guests' enthalpies in one metal were off by 0.43 eV, or 139% of their measured size. The median of three of our higher-energy boundaries stood for a polycrystal. Ours is the lowest site's energy at 0 K, while a measurement is made hot, and averages over many sites.", "clean_boundary": {"method": "r²SCAN", "crystal": "fcc", "sigma": 17, "disorientation_deg": 28.07, "energy_J_m2": 0.984, "excess_volume_A": 0.25, "work_of_separation_J_m2": 2.79, "roomiest_hole_radius_A": 2.03, "roomiest_hole_radius_in_the_bulk_A": 1.79, "repeat_in_coincidence_cells": 1, "found_by": "A search of 1,750 trials on interatomic potentials, ranked by the learned PET-MAD, varied the grains' slide, the boundary's number of atoms and its repeat, at the crystal's composition. r²SCAN relaxed the lowest candidates, and this is the lowest of those that ended soundly, or the simplest that ties with it."}, "in_the_perfect_crystal": [{"form": "in place of Cu", "r²SCAN": {"site_without_the_guest": {"neighbours": "12 Cu at a mean 2.53 Å", "Voronoi_volume_A3": 11.4}, "guest_to_neighbours_A": {"Cu": [2.61, 2.62, 2.62, 2.62, 2.62, 2.62, 2.62, 2.62, 2.62, 2.62, 2.62, 2.62]}, "guest_Voronoi_volume_A3": 12.6, "largest_move_of_the_host_A": 0.09, "guest_Bader_charge_e": 0.42}}], "at_the_boundary": [{"form": "in place of Cu, on the plane (the roomiest site)", "such_places_per_nm2": 3.79, "r²SCAN": {"site_without_the_guest": {"neighbours": "14 Cu at a mean 2.78 Å", "Voronoi_volume_A3": 14.5}, "guest_to_neighbours_A": {"Cu": [2.68, 2.68, 2.71, 2.71, 2.71, 2.71, 2.91, 2.91, 2.94, 2.95, 2.95, 2.95, 2.97, 2.97]}, "guest_Voronoi_volume_A3": 15.5, "largest_move_of_the_host_A": 0.1, "guest_Bader_charge_e": 0.51, "segregation_energy_eV": -1.13}}, {"form": "in place of Cu, on the plane", "such_places_per_nm2": 3.79, "r²SCAN": {"site_without_the_guest": {"neighbours": "12 Cu at a mean 2.58 Å", "Voronoi_volume_A3": 12.3}, "guest_to_neighbours_A": {"Cu": [2.61, 2.61, 2.66, 2.66, 2.72, 2.73, 2.73, 2.73, 2.73, 2.73, 2.88, 2.88]}, "guest_Voronoi_volume_A3": 14.3, "largest_move_of_the_host_A": 0.29, "guest_Bader_charge_e": 0.41, "segregation_energy_eV": -0.61}}, {"form": "on a site of Cu, whose atom it has pushed into a hole, on the plane", "such_places_per_nm2": 3.79, "r²SCAN": {"site_without_the_guest": {"neighbours": "14 Cu at a mean 2.78 Å", "Voronoi_volume_A3": 14.5}, "guest_off_that_site_A": 0.4, "guest_to_neighbours_A": {"Cu": [2.4, 2.53, 2.53, 2.7, 2.7, 2.9, 2.91, 2.92, 2.92]}, "guest_Voronoi_volume_A3": 14.7, "largest_move_of_the_host_but_for_the_pushed_atom_A": 0.26, "guest_Bader_charge_e": 0.5, "segregation_energy_eV": -0.35}}, {"form": "in place of Cu, 1.1 Å from the plane", "such_places_per_nm2": 7.59, "r²SCAN": {"site_without_the_guest": {"neighbours": "10 Cu at a mean 2.48 Å", "Voronoi_volume_A3": 11.9}, "guest_to_neighbours_A": {"Cu": [2.42, 2.48, 2.59, 2.59, 2.6, 2.72, 2.74, 2.75, 2.76, 2.76]}, "guest_Voronoi_volume_A3": 14.3, "largest_move_of_the_host_A": 0.4, "guest_Bader_charge_e": 0.39, "segregation_energy_eV": -0.3}}, {"form": "in place of Cu, 2.2 Å from the plane", "such_places_per_nm2": 7.59, "r²SCAN": {"site_without_the_guest": {"neighbours": "12 Cu at a mean 2.58 Å", "Voronoi_volume_A3": 11.9}, "guest_to_neighbours_A": {"Cu": [2.46, 2.55, 2.55, 2.59, 2.64, 2.64, 2.69, 2.74, 2.74, 2.79, 2.97, 2.97]}, "guest_Voronoi_volume_A3": 13.7, "largest_move_of_the_host_A": 0.26, "guest_Bader_charge_e": 0.39, "segregation_energy_eV": -0.28}}, {"form": "in place of Cu, 2.7 Å from the plane", "such_places_per_nm2": 7.59, "r²SCAN": {"site_without_the_guest": {"neighbours": "12 Cu at a mean 2.55 Å", "Voronoi_volume_A3": 11.6}, "guest_to_neighbours_A": {"Cu": [2.57, 2.58, 2.58, 2.58, 2.59, 2.59, 2.7, 2.71, 2.74, 2.74, 2.81, 2.96, 3.14]}, "guest_Voronoi_volume_A3": 13.5, "largest_move_of_the_host_A": 0.32, "guest_Bader_charge_e": 0.42, "segregation_energy_eV": -0.18}}, {"form": "in place of Cu, on the plane (the tightest site)", "such_places_per_nm2": 3.79, "r²SCAN": {"site_without_the_guest": {"neighbours": "10 Cu at a mean 2.42 Å", "Voronoi_volume_A3": 10.8}, "guest_to_neighbours_A": {"Cu": [2.49, 2.49, 2.52, 2.52, 2.52, 2.52, 2.54, 2.54, 2.65, 2.65]}, "guest_Voronoi_volume_A3": 12.5, "largest_move_of_the_host_A": 0.15, "guest_Bader_charge_e": 0.34, "segregation_energy_eV": 0.38}}], "lowest_form": {"segregation_energy_eV": {"r²SCAN": -1.13, "PBEsol": -1.16, "RPBE": -0.96}, "agreement": "The methods agree on the sign. In r²SCAN, PBEsol and RPBE the boundary binds the guest. They span 0.20 eV, or 17% of the largest."}, "cohesion": {"method": "The cell is parted at the weakest cut that was found for the clean boundary (others may be as weak) by 13 Å of vacuum, with a dipole correction, and relaxed. The change in the work of separation is the guest's energy on the faces less that in its lowest form at the boundary (Rice and Wang's measure), so a positive one strengthens it and a negative one embrittles it. This is ideal brittle parting, with no plasticity, and it matters only as far as the guest gathers there. r²SCAN relaxed 3 of the potential's forms on the faces.", "lab_check": "This sort passed its lab check, of the sign of a guest's effect on cohesion in metals. Most of those measurements are loose, and the size of the change is unchecked.", "with_the_guest_in_its_lowest_form_on_or_just_under_either_face": {"form": "in place of Cu, 0.5 Å beyond the outermost plane of a face", "r²SCAN": {"site_without_the_guest": {"neighbours": "6 Cu at a mean 2.46 Å"}, "guest_off_that_site_A": 0.45, "guest_to_neighbours_A": {"Cu": [2.69, 2.69, 2.69, 2.72, 2.72, 2.83]}, "largest_move_of_the_host_A": 0.08, "guest_Bader_charge_e": 0.31, "change_in_work_function_eV": -0.04, "segregation_energy_eV": -1.34}, "change_in_work_of_separation_eV_per_guest": {"r²SCAN": -0.21, "PBEsol": -0.17, "RPBE": -0.15}, "at_this_coverage": {"r²SCAN": {"J_m2": -0.04, "percent_of_the_clean_work": -1.5}}, "agreement": "The methods agree on the sign. In r²SCAN, PBEsol and RPBE it lowers the work of separation of the boundary. They span 0.06 eV, or 29% of the largest."}, "with_the_guest_left_where_that_cut_finds_it": {"form": "in place of Cu, 0.2 Å beneath the outermost plane of a face", "r²SCAN": {"site_without_the_guest": {"neighbours": "8 Cu at a mean 2.50 Å"}, "guest_off_that_site_A": 0.57, "guest_to_neighbours_A": {"Cu": [2.63, 2.63, 2.64, 2.64, 2.89, 2.89, 2.89, 2.9]}, "largest_move_of_the_host_A": 0.1, "guest_Bader_charge_e": 0.35, "change_in_work_function_eV": -0.04, "segregation_energy_eV": -1.23}, "change_in_work_of_separation_eV_per_guest": {"r²SCAN": -0.1, "PBEsol": -0.06, "RPBE": -0.04}, "at_this_coverage": {"r²SCAN": {"J_m2": -0.02, "percent_of_the_clean_work": -0.7}}, "agreement": "In r²SCAN and PBEsol it lowers the work of this parting, which isn't the easiest. In RPBE the value is within 0.05 eV of zero. They span 0.06 eV, or 60% of the largest."}}, "structure": {"about": "The lowest form at the boundary, relaxed in r²SCAN, in Å, from the guest outwards. The boundary is normal to z.", "cell": [[5.363, -7.371, 0.0], [5.363, 7.371, 0.0], [0.0, 0.0, 23.923]], "atoms": "In 0.00 0.00 0.00; Cu 1.86 -1.93 0.00; Cu -1.86 -1.93 0.00; Cu 1.87 1.56 1.17; Cu -1.87 1.56 1.17; Cu -1.87 1.56 -1.18; Cu 1.88 1.56 -1.18; Cu 0.00 -2.22 1.88; Cu 0.00 -2.22 -1.89; Cu 1.82 -0.60 2.23; Cu 1.83 -0.59 -2.23; Cu -1.83 -0.60 2.23; Cu -1.83 -0.59 -2.23; Cu 0.00 1.12 2.75; Cu 0.00 1.12 -2.75; Cu 3.63 -0.04 0.01; Cu -3.64 -0.04 0.00; Cu 0.00 3.30 1.54; Cu 0.00 3.30 -1.55; Cu 0.00 -3.66 0.00; Cu -1.78 3.67 -0.01; Cu 1.78 3.67 0.00; Cu 0.00 -1.00 4.04; Cu 0.00 -1.00 -4.04; Cu 3.59 -2.23 1.86; Cu 3.59 -2.23 -1.87; Cu -3.60 -2.23 1.87; Cu -3.60 -2.23 -1.87; Cu 1.78 -4.03 1.54; Cu -1.78 -4.03 1.54; Cu -1.78 -4.03 -1.55; Cu 1.78 -4.03 -1.55; Cu 3.60 1.12 2.78; Cu -3.61 1.12 2.78; Cu 3.60 1.13 -2.78; Cu -3.61 1.12 -2.78; Cu 1.79 2.92 3.23; Cu -1.80 2.92 3.22; Cu 1.79 2.92 -3.23; Cu -1.79 2.92 -3.23; Cu 1.79 0.72 4.45; Cu -1.80 0.72 4.45; Cu 1.79 0.72 -4.45; Cu -1.80 0.72 -4.45; Cu 1.79 -2.70 3.63; Cu 1.79 -2.70 -3.64; Cu -1.80 -2.70 3.63; Cu -1.80 -2.70 -3.64; Cu 0.00 5.46 0.00; Cu 0.00 -4.44 3.23; Cu 0.00 -4.44 -3.23; Cu 3.58 -1.00 4.04; Cu -0.01 2.47 4.91; Cu 0.00 2.47 -4.91; Cu 3.59 -1.00 -4.04; Cu -3.59 -1.00 4.04; Cu -3.59 -1.00 -4.04; Cu 0.00 4.66 3.63; Cu 0.00 4.66 -3.63; Cu 0.00 -5.81 -1.16; Cu 0.00 -5.81 1.16; Cu -0.01 0.30 6.19; Cu -0.01 0.30 -6.20; Cu 1.79 -1.42 5.79; Cu -0.01 -3.15 5.37; Cu -0.01 -3.14 -5.37; Cu 1.78 -1.42 -5.79; Cu -1.80 -1.42 5.79; Cu -1.80 -1.42 -5.79; Cu 1.78 4.22 5.37; Cu -1.79 4.22 5.37; Cu 1.78 4.22 -5.37; Cu -1.79 4.22 -5.37; Cu 0.00 6.78 2.19; Cu 0.00 6.79 -2.20; Cu 1.78 2.03 6.62; Cu 1.78 2.03 -6.62; Cu -1.79 2.03 6.62; Cu -1.79 2.03 -6.62; Cu 3.57 0.30 6.20; Cu 3.57 0.30 -6.20; Cu 1.78 -4.89 4.92; Cu -3.58 0.30 6.20; Cu 1.78 -4.89 -4.92; Cu -1.79 -4.89 4.92; Cu -3.58 0.30 -6.20; Cu -1.79 -4.89 -4.92; Cu -0.01 -1.84 7.53; Cu -0.01 -1.84 -7.54; Cu 0.00 -6.65 4.47; Cu -0.01 3.77 7.08; Cu 0.00 -6.65 -4.48; Cu -0.01 3.77 -7.08; Cu 1.78 -3.59 7.08; Cu -1.80 -3.59 7.08; Cu 1.78 -3.59 -7.08; Cu 1.78 -0.12 7.94; Cu -1.80 -3.59 -7.08; Cu 1.78 -0.13 -7.95; Cu -1.80 -0.12 7.94; Cu -1.80 -0.12 -7.95; Cu -0.01 5.94 5.79; Cu -0.01 5.94 -5.80; Cu -0.01 1.58 8.35; Cu -0.01 1.57 -8.36; Cu -0.01 -5.34 6.62; Cu -0.01 -5.34 -6.63; Cu 3.57 -1.84 7.53; Cu 3.57 -1.84 -7.54; Cu -3.59 -1.84 7.53; Cu -3.59 -1.84 -7.54; Cu 3.56 1.58 8.35; Cu 3.57 1.58 -8.36; Cu -3.59 1.58 8.35; Cu -3.58 1.58 -8.36; Cu 1.78 3.32 8.76; Cu 1.78 3.32 -8.76; Cu -1.80 3.32 8.76; Cu -1.80 3.32 -8.76; Cu -0.01 -4.05 8.76; Cu -0.01 -4.05 -8.76; Cu 1.78 -2.24 9.23; Cu 1.78 -2.24 -9.23; Cu -1.80 -2.24 9.23; Cu -1.80 -2.24 -9.24; Cu -0.01 -0.53 9.77; Cu -0.01 -0.53 -9.77; Cu 1.78 1.08 10.11; Cu 1.78 1.08 -10.11; Cu -1.80 1.08 10.11; Cu -1.80 1.08 -10.11; Cu 3.56 -0.53 9.77; Cu 3.56 -0.53 -9.77; Cu -3.59 -0.53 9.77; Cu -3.59 -0.53 -9.77; Cu -0.01 5.13 9.23; Cu -0.01 5.14 -9.23; Cu -0.01 7.25 7.94; Cu -0.01 7.25 -7.95; Cu -0.01 2.92 10.43; Cu -0.01 2.92 -10.43; Cu -0.01 -2.67 10.81; Cu -0.01 -2.67 -10.81; Cu 1.78 -4.45 10.43; Cu 1.78 -4.45 -10.43; Cu -1.80 -4.45 10.43; Cu -1.80 -4.45 -10.43; Cu -0.01 -6.29 10.11; Cu -0.01 -6.29 -10.11; Cu 1.78 4.71 10.81; Cu 1.78 4.71 -10.81; Cu -1.80 4.71 10.81; Cu -1.80 4.71 -10.81; Cu -0.01 0.76 11.96; Cu 1.78 -1.09 11.96; Cu -1.80 -1.09 11.96; Cu 1.78 2.57 11.96; Cu -1.80 2.57 11.96; Cu 3.56 0.76 11.96; Cu -3.59 0.76 11.96; Cu -0.01 -4.81 11.96; Cu -0.01 6.28 11.96"}, "run_times": ["relaxations with the learned potential PET-MAD, which propose the guest's sites, 3 runs (108 to 162 atoms): 140 to 429 s each on 16 vCPUs (AMD EPYC).", "r²SCAN relaxation, 13 runs (108 to 163 atoms): 95 to 752 s each on 8 vCPUs (AMD EPYC, Intel Xeon).", "r²SCAN single point, with a search for lower electronic states, in the DFT code, 9 runs (108 to 163 atoms): 354 to 1,900 s each on 16 vCPUs (AMD EPYC, Intel Xeon).", "PBEsol stresses of the perfect crystal, for its lattice, in the DFT code (1 atoms): 4 s on 16 vCPUs (AMD EPYC).", "PBEsol single point, with a search for lower electronic states, in the DFT code, 2 runs (108 atoms): 319 to 676 s each on 8 vCPUs (AMD EPYC, Intel Xeon).", "RPBE stresses of the perfect crystal, for its lattice, in the DFT code (1 atoms): 5 s on 16 vCPUs (AMD EPYC).", "RPBE single point, with a search for lower electronic states, in the DFT code, 2 runs (108 atoms): 466 to 721 s each on 8 vCPUs (AMD EPYC, Intel Xeon).", "r²SCAN single point, with a search for lower electronic states, in the DFT code, 2 runs (162 atoms): 61 to 83 s each on one H200.", "PBEsol single point, with a search for lower electronic states, in the DFT code, 3 runs (162 atoms): 26 to 54 s each on one H100.", "PBEsol single point, with a search for lower electronic states, in the DFT code (162 atoms): 546 s on 16 vCPUs (AMD EPYC).", "RPBE single point, with a search for lower electronic states, in the DFT code, 3 runs (162 atoms): 33 to 38 s each on one H100.", "RPBE single point, with a search for lower electronic states, in the DFT code (162 atoms): 647 s on 16 vCPUs (Intel Xeon).", "r²SCAN relaxation (162 atoms): 13 s on one H200.", "r²SCAN relaxation, 4 runs (162 to 163 atoms): 11 to 18 s each on one H100.", "r²SCAN single point, with a search for lower electronic states, in the DFT code, 3 runs (162 to 163 atoms): 74 to 81 s each on one H100.", "PBEsol single point, with a search for lower electronic states, in the DFT code (162 atoms): 30 s on one H200.", "RPBE single point, with a search for lower electronic states, in the DFT code (162 atoms): 32 s on one H200."]}